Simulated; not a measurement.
{"series": "Selective deposition: HfCp(NMe₂)₃ [(cyclopentadienyl)tris(dimethylamido)hafnium] on a layer of Et₂S [diethyl sulfide] on each surface", "what_changes": "the surface", "about": "These values are gathered from the members' own records, and the series may have further members that aren't given here. A pair of members is compared in the methods that have both. The methods disagree on it if two put it in opposite orders, each by more than any stated margin, and it's otherwise too close to tell if one is within that margin. Signs are counted likewise. A percentage is null where the mean size is within the margin. Agreement between methods doesn't show that they're right.", "quantities": [{"quantity": "the whole precursor's adsorption energy on the full layer, in eV", "methods_and_checks": ["Plane-wave PAW DFT on slabs in the DFT code. Learned potentials proposed the structures, r²SCAN+rVV10 converged them, and any other method is a single point on those. Energies have no zero-point terms. Each member has the fastest of its searched reactions, by transition-state theory at 250 °C and 10 Pa, so the sort can change along the series. A product can fall back until its by-product leaves, or until a further step uses it up, which is assumed to take a second. An H atom that splits off an arriving molecule on a metal is assumed not to return. The layer is one packing in a small periodic cell, on an ideal slab, and a missing molecule repeats in every cell. A real layer has a range of gaps, and boundaries and dirt, and can spread aside to make room. A co-reactant can also change it, as by hydrolysing a silane's remaining ligands. So these numbers don't say whether a real film grows. No barrier in a layer has been checked against a measurement. Forty cases on layers were searched again, from another seed and with twice the effort. In r²SCAN+rVV10, 76 bound states moved by 0.06 eV on average (5% of the binding), and three were lower by 0.2 to 0.9 eV. 126 reactions' tops moved by 0.15 eV (13% of their mean distance from the gas's level): 12 were lower by 0.2 to 1.3 eV, and 14 higher by 0.2 to 1.0. So the fastest rate at 250 °C moved over a hundredfold on 17 of 75 faces. Both searches share their potentials and their rules for sites, and can miss the same path. These are calculated steps on ideal slabs, and no forecast of whether or where a film grows, even where the methods agree. A rule that we built on such steps called 22 of 50 published cases of selective deposition rightly (44%), where always saying “no selectivity” gets 25."], "members": [{"member": "bare Cu(111)", "r²SCAN+rVV10": -0.74, "rev-vdW-DF2": -0.65, "optB88-vdW": -0.94}, {"member": "bare Ru(0001)", "r²SCAN+rVV10": -0.9, "rev-vdW-DF2": -0.77, "optB88-vdW": -1.1}]}, {"quantity": "the energy of the fastest reaction's top on the full layer, from the reactants, in eV", "methods_and_checks": ["Plane-wave PAW DFT on slabs in the DFT code. Learned potentials proposed the structures, r²SCAN+rVV10 converged them, and any other method is a single point on those. Energies have no zero-point terms. Each member has the fastest of its searched reactions, by transition-state theory at 250 °C and 10 Pa, so the sort can change along the series. A product can fall back until its by-product leaves, or until a further step uses it up, which is assumed to take a second. An H atom that splits off an arriving molecule on a metal is assumed not to return. The layer is one packing in a small periodic cell, on an ideal slab, and a missing molecule repeats in every cell. A real layer has a range of gaps, and boundaries and dirt, and can spread aside to make room. A co-reactant can also change it, as by hydrolysing a silane's remaining ligands. So these numbers don't say whether a real film grows. No barrier in a layer has been checked against a measurement. Forty cases on layers were searched again, from another seed and with twice the effort. In r²SCAN+rVV10, 76 bound states moved by 0.06 eV on average (5% of the binding), and three were lower by 0.2 to 0.9 eV. 126 reactions' tops moved by 0.15 eV (13% of their mean distance from the gas's level): 12 were lower by 0.2 to 1.3 eV, and 14 higher by 0.2 to 1.0. So the fastest rate at 250 °C moved over a hundredfold on 17 of 75 faces. Both searches share their potentials and their rules for sites, and can miss the same path. These are calculated steps on ideal slabs, and no forecast of whether or where a film grows, even where the methods agree. A rule that we built on such steps called 22 of 50 published cases of selective deposition rightly (44%), where always saying “no selectivity” gets 25."], "members": [{"member": "bare Cu(111)", "note": "HfCp(NMe₂)₃ → C₁₁H₂₂HfN₃* + H*, by C–H scission. Its product has a HfC₁₁H₂₂N₃ with no bond to the face or the layer. Whether that would stay wasn't calculated.", "r²SCAN+rVV10": 0.69, "rev-vdW-DF2": 0.8, "optB88-vdW": 0.49}, {"member": "bare Ru(0001)", "note": "HfCp(NMe₂)₃ → C₁₁H₂₂HfN₃* + H*, by C–H scission. Somewhere on its path inhibitors have moved across the face, with no barrier calculated for that.", "r²SCAN+rVV10": 0.29, "rev-vdW-DF2": 0.56, "optB88-vdW": 0.16}]}, {"quantity": "the whole precursor's adsorption energy on the layer with one molecule missing, in eV", "methods_and_checks": ["Plane-wave PAW DFT on slabs in the DFT code. Learned potentials proposed the structures, r²SCAN+rVV10 converged them, and any other method is a single point on those. Energies have no zero-point terms. Each member has the fastest of its searched reactions, by transition-state theory at 250 °C and 10 Pa, so the sort can change along the series. A product can fall back until its by-product leaves, or until a further step uses it up, which is assumed to take a second. An H atom that splits off an arriving molecule on a metal is assumed not to return. The layer is one packing in a small periodic cell, on an ideal slab, and a missing molecule repeats in every cell. A real layer has a range of gaps, and boundaries and dirt, and can spread aside to make room. A co-reactant can also change it, as by hydrolysing a silane's remaining ligands. So these numbers don't say whether a real film grows. No barrier in a layer has been checked against a measurement. Forty cases on layers were searched again, from another seed and with twice the effort. In r²SCAN+rVV10, 76 bound states moved by 0.06 eV on average (5% of the binding), and three were lower by 0.2 to 0.9 eV. 126 reactions' tops moved by 0.15 eV (13% of their mean distance from the gas's level): 12 were lower by 0.2 to 1.3 eV, and 14 higher by 0.2 to 1.0. So the fastest rate at 250 °C moved over a hundredfold on 17 of 75 faces. Both searches share their potentials and their rules for sites, and can miss the same path. These are calculated steps on ideal slabs, and no forecast of whether or where a film grows, even where the methods agree. A rule that we built on such steps called 22 of 50 published cases of selective deposition rightly (44%), where always saying “no selectivity” gets 25."], "members": [{"member": "bare Cu(111)", "r²SCAN+rVV10": -0.99, "rev-vdW-DF2": -0.8, "optB88-vdW": -1.17}, {"member": "bare Ru(0001)", "r²SCAN+rVV10": -1.78, "rev-vdW-DF2": -1.47, "optB88-vdW": -1.64}]}, {"quantity": "the energy of the fastest reaction's top on the layer with one molecule missing, from the reactants, in eV", "methods_and_checks": ["Plane-wave PAW DFT on slabs in the DFT code. Learned potentials proposed the structures, r²SCAN+rVV10 converged them, and any other method is a single point on those. Energies have no zero-point terms. Each member has the fastest of its searched reactions, by transition-state theory at 250 °C and 10 Pa, so the sort can change along the series. A product can fall back until its by-product leaves, or until a further step uses it up, which is assumed to take a second. An H atom that splits off an arriving molecule on a metal is assumed not to return. The layer is one packing in a small periodic cell, on an ideal slab, and a missing molecule repeats in every cell. A real layer has a range of gaps, and boundaries and dirt, and can spread aside to make room. A co-reactant can also change it, as by hydrolysing a silane's remaining ligands. So these numbers don't say whether a real film grows. No barrier in a layer has been checked against a measurement. Forty cases on layers were searched again, from another seed and with twice the effort. In r²SCAN+rVV10, 76 bound states moved by 0.06 eV on average (5% of the binding), and three were lower by 0.2 to 0.9 eV. 126 reactions' tops moved by 0.15 eV (13% of their mean distance from the gas's level): 12 were lower by 0.2 to 1.3 eV, and 14 higher by 0.2 to 1.0. So the fastest rate at 250 °C moved over a hundredfold on 17 of 75 faces. Both searches share their potentials and their rules for sites, and can miss the same path. These are calculated steps on ideal slabs, and no forecast of whether or where a film grows, even where the methods agree. A rule that we built on such steps called 22 of 50 published cases of selective deposition rightly (44%), where always saying “no selectivity” gets 25."], "members": [{"member": "bare Cu(111)", "note": "HfCp(NMe₂)₃ → C₁₁H₂₂HfN₃* + H*, by C–H scission.", "r²SCAN+rVV10": -0.13, "rev-vdW-DF2": 0.07, "optB88-vdW": -0.23}, {"member": "bare Ru(0001)", "note": "HfCp(NMe₂)₃ → C₁₁H₂₂HfN₃* + H*, by C–H scission.", "r²SCAN+rVV10": -1.15, "rev-vdW-DF2": -0.72, "optB88-vdW": -0.86}]}]}